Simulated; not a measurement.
{"material": "Fm-3m PbSe(111) on P6₃/mmc WS₂(0001)", "family": "junctions of semiconductors and insulators", "design": {"substrate": "WS2", "film": "PbSe", "fit": 1}, "method": "One abrupt interface between two stoichiometric slabs in vacuum, at 0 K, with the film strained to the substrate. Indices are on the axes of each space group's standard setting. Each crystal was relaxed beforehand in r²SCAN+rVV10 in VASP. The learned potential PET-MAD ranked its faces and endings, and with D3 chose the arrangement, and but for magnetic metals and some other magnets set the film's thinning and inner displacements and each slab's far face, which DFT holds as they are. r²SCAN+rVV10 in our DFT code (PAW, 480 eV, dipole correction) relaxed up to 6 Å on each side of the interface, and the same atoms of each slab alone, for up to three pairs of endings. The values are those of the pair with the highest work of separation less the cost of its two cuts, which is the potential's less what the bare slabs gain in DFT. Band edges are those of the unstrained bulk crystals in HSE06, plus any spin–orbit shift, lined up by the atoms' potentials in each slab's middle, and followed to the interface along any field there. The spin–orbit shifts of PbSe are HSE06's own, on that build. They're how far the whole zone's edges move, against the mean potential, when the coupling is turned on. The spin–orbit shifts of WS₂ are from r²SCAN in VASP.", "check_against_measurements": {"summary": "The valence offsets were compared with published measurements on 103 pairs, whatever face was measured, and the conduction offsets on 40, many of them derived from measured gaps. They were 0.91 and 0.93 eV off (root mean square). Half of the valence offsets were within 0.38 eV, but 19 missed by over 1 eV, and the worst by 3.9 eV. Sorted afterwards, those with a face that is said to be made neutral by a partly filled plane, or with a warning of a field, did no better than predicting no change, and those with a gap of over 6 eV were about 1.2 eV off. The work and the dipole are unchecked. About a fifth of the library was added after this comparison: most of its magnets, ordered alloys and semimetals, every crystal of over 24 atoms, and those with Pr, Nd or a noble gas.", "properties": {"valence offset": {"bar": "missed, with a mean error in a change of 0.92 eV, against a bar of 0.35 and 1.76 for predicting no change", "least_change_taken_as_resolved": "0.95 eV"}, "conduction offset": {"bar": "missed, with a mean error in a change of 0.70 eV, against a bar of 0.35 and 1.42 for predicting no change", "least_change_taken_as_resolved": "0.95 eV"}}}, "known_limit": "Our DFT code often warns that a k-mesh, which is shifted off Γ, lacks the crystal's symmetry. For 107 bulk crystals with that warning, the HSE06 gaps were within 0.1 eV of VASP's. Its effect on the slabs is untested.", "warnings": ["Nothing tests how far the two crystals would react in time, or whether this interface could be grown. Other faces, endings or oxygen contents can give very different values."], "caution": "Some of these results are doubtful; see the notes after them.", "substrate": {"formula": "WS2", "space_group": "P6_3/mmc", "lattice_lengths_A": [3.167, 3.167, 12.419], "face": "(0001)", "cells_in_the_ending": 1, "outer_planes_before_relaxing": "S, W at 1.6 Å", "on_the_relaxed_bare_face": "each element's outermost atom lies at a depth of 0.0 Å for S and 1.6 Å for W", "hse06_gap_eV": 1.5, "r2scan_rvv10_gap_without_spin_orbit_coupling_eV": 1.11, "spin_orbit_coupling_included": true, "bare_ionisation_energy_eV": 5.46, "bare_electron_affinity_eV": 3.96}, "film": {"formula": "PbSe", "space_group": "Fm-3m", "lattice_lengths_A": [6.145, 6.145, 6.145], "face": "(111)", "cells_in_the_ending": 2, "outer_planes_before_relaxing": "Pb, Se₂ at 1.8 Å", "on_the_relaxed_bare_face": "each element's outermost atom lies at a depth of 0.0 Å for Pb and 1.3 Å for Se", "note": "The lattice lengths are the unstrained crystal's, and the bare levels the strained film's.", "hse06_gap_eV": 0.15, "r2scan_rvv10_gap_without_spin_orbit_coupling_eV": 0.57, "spin_orbit_coupling_included": true, "bare_ionisation_energy_eV": 3.98, "bare_electron_affinity_eV": 3.83}, "fit": "4 cells of PbSe(111) on 7 of WS₂(0001), with [01-1] along [5-4-10], in 60.8 Å² and 140 atoms; the film is strained by −3.6% and −3.6% in the plane and +4.6% along its normal", "values": {"valence_offset_eV": 1.04, "conduction_offset_eV": -0.3, "work_of_separation_J_per_m2": 0.26, "shortest_distance_across_A": 3.26, "interface_dipole_eV": -0.44, "alignment": "straddling (type I), with the lower conduction edge in PbSe and the higher valence edge in PbSe"}, "standard_errors": {}, "definitions": {"valence_offset_eV": "The film's valence edge less the substrate's.", "conduction_offset_eV": "The film's conduction edge less the substrate's.", "work_of_separation_J_per_m2": "The energy to part the interface into two relaxed slabs, with the film still strained.", "shortest_distance_across_A": "The shortest distance between an atom of the substrate and one of the film.", "interface_dipole_eV": "How far joining raises the film's levels against the substrate's, from where a common vacuum level puts them."}, "search": ["the learned potential PET-MAD, with D3's dispersion, relaxed 32 placings, and has a work of separation of 0.42 J/m² for this one", "WS₂ ends, before relaxing and in one cell of its face, in S, W at 1.6 Å", "PbSe(111) is made neutral by a partly filled outer plane, and ends, before relaxing and in 2 cells of its face, in Pb, Se₂ at 1.8 Å"], "other_endings": [], "bonding": "shortest distance across 3.26 Å (Pb–S, the film's atom first); contacts within 1.17 times their covalent radii and 0.7 Å of both atoms' shortest: none", "structure": {"cell_A": [[-1.584, 8.229, 0.0], [-6.335, -5.486, 0.0], [0.0, 0.0, 64.0]], "symbols": "S W S S W S S W S S W S S W S S W S S W S S W S S W S S W S S W S S W S S W S S W S S W S S W S S W S S W S S W S S W S S W S S W S S W S S W S S W S S W S S W S S W S Pb Se Se Pb Pb Se Se Pb Pb Se Se Pb Pb Se Se Pb Pb Se Se Pb Pb Se Se Pb Pb Se Se Pb Pb Se Se Pb Pb Se Se Pb Pb Se Se Pb Pb Se Se Pb Pb Se Se Pb Pb Se Se Pb Pb Se Se Pb", "substrate_atoms": 84, "positions_from_the_learned_potential_A": [[-3.17, -1.83, 7.15], [-4.75, -0.92, 8.71], [-3.17, -1.83, 10.27], [-4.75, -0.91, 13.33], [-3.17, -1.83, 14.89], [-4.75, -0.91, 16.45], [-3.17, -1.83, 19.54], [-4.75, -0.91, 21.1], [-3.17, -1.83, 22.66], [-4.74, -0.91, 25.71], [-3.16, -1.82, 27.28], [-4.74, -0.91, 28.85], [-4.75, 0.91, 7.15], [-6.34, 1.83, 8.71], [-4.75, 0.91, 10.27], [-6.33, 1.83, 13.33], [-4.75, 0.91, 14.89], [-6.33, 1.83, 16.45], [-4.75, 0.91, 19.54], [-6.33, 1.83, 21.1], [-4.75, 0.91, 22.66], [-6.33, 1.83, 25.71], [-4.74, 0.91, 27.28], [-6.34, 1.82, 28.82], [-1.58, 0.91, 7.15], [-3.17, 1.83, 8.71], [-1.58, 0.91, 10.27], [-3.17, 1.83, 13.33], [-1.58, 0.91, 14.89], [-3.17, 1.83, 16.45], [-1.58, 0.91, 19.54], [-3.17, 1.83, 21.1], [-1.58, 0.91, 22.66], [-3.16, 1.83, 25.72], [-1.57, 0.92, 27.28], [-3.16, 1.83, 28.84], [-3.17, 3.66, 7.15], [-4.75, 4.57, 8.71], [-3.17, 3.66, 10.27], [-4.75, 4.57, 13.33], [-3.17, 3.66, 14.89], [-4.75, 4.57, 16.45], [-3.17, 3.66, 19.54], [-4.75, 4.57, 21.1], [-3.17, 3.66, 22.66], [-4.74, 4.58, 25.72], [-3.16, 3.66, 27.28], [-4.74, 4.58, 28.84], [-6.33, 3.66, 7.15], [-6.34, -3.66, 8.71], [-6.33, 3.66, 10.27], [-6.33, -3.66, 13.33], [-6.33, 3.66, 14.89], [-6.33, -3.66, 16.45], [-6.33, 3.66, 19.54], [-6.33, -3.66, 21.1], [-6.33, 3.66, 22.66], [-6.32, -3.65, 25.71], [-6.32, 3.66, 27.28], [-6.31, -3.64, 28.82], [-6.33, -1.83, 7.15], [-1.58, 4.57, 8.71], [-6.33, -1.83, 10.27], [-1.58, 4.57, 13.33], [-6.33, -1.83, 14.89], [-1.58, 4.57, 16.45], [-6.33, -1.83, 19.54], [-1.58, 4.57, 21.1], [-6.33, -1.83, 22.66], [-1.58, 4.57, 25.71], [-6.33, -1.82, 27.28], [-1.57, 4.57, 28.85], [-1.58, 6.4, 7.15], [-1.58, -0.92, 8.71], [-1.58, 6.4, 10.27], [-1.58, -0.91, 13.33], [-1.58, 6.4, 14.89], [-1.58, -0.91, 16.45], [-1.58, 6.4, 19.54], [-1.58, -0.91, 21.1], [-1.58, 6.4, 22.66], [-1.58, -0.91, 25.72], [-1.59, 6.4, 27.28], [-1.58, -0.91, 28.84], [-3.46, 0.9, 56.85], [-2.72, 3.04, 55.29], [-1.91, -1.04, 55.47], [-4.29, -1.5, 53.38], [-1.12, 1.26, 53.58], [-3.52, 0.73, 51.55], [-6.67, -1.96, 51.66], [-2.72, 3.04, 49.75], [-1.93, -1.07, 49.75], [-4.3, -1.53, 47.89], [-1.13, 1.21, 47.89], [-3.51, 0.76, 46.04], [-6.68, -1.99, 46.04], [-2.72, 3.04, 44.18], [-1.93, -1.07, 44.18], [-4.3, -1.53, 42.33], [-1.13, 1.21, 42.33], [-3.51, 0.76, 40.47], [-6.68, -1.99, 40.47], [-2.72, 3.04, 38.62], [-1.93, -1.07, 38.62], [-4.3, -1.55, 36.79], [-1.12, 1.25, 36.85], [-3.54, 0.71, 34.81], [-6.67, -1.97, 34.96], [-2.67, 3.07, 33.07], [-1.95, -1.14, 33.19], [-1.24, 1.06, 31.6], [-7.42, 2.27, 56.85], [-5.1, -3.82, 55.29], [-5.87, 0.33, 55.47], [-1.92, 5.36, 53.38], [-5.08, 2.63, 53.58], [-7.48, 2.1, 51.55], [-4.29, 4.9, 51.66], [-5.09, -3.82, 49.75], [-5.89, 0.3, 49.75], [-1.93, 5.33, 47.89], [-5.09, 2.58, 47.89], [-7.47, 2.13, 46.04], [-4.3, 4.87, 46.04], [-5.09, -3.82, 44.18], [-5.89, 0.3, 44.18], [-1.93, 5.33, 42.33], [-5.09, 2.58, 42.33], [-7.47, 2.13, 40.47], [-4.3, 4.87, 40.47], [-5.09, -3.82, 38.62], [-5.89, 0.3, 38.62], [-1.94, 5.3, 36.76], [-5.09, 2.6, 36.88], [-7.48, 2.08, 34.79], [-4.31, 4.86, 35.0], [-5.13, -3.8, 32.98], [-5.88, 0.31, 33.09], [-5.07, 2.56, 31.6]], "relaxed_positions_A": [[-3.17, -1.83, 7.15], [-4.75, -0.92, 8.71], [-3.17, -1.83, 10.27], [-4.75, -0.91, 13.33], [-3.17, -1.83, 14.89], [-4.75, -0.91, 16.45], [-3.17, -1.83, 19.54], [-4.75, -0.91, 21.1], [-3.17, -1.83, 22.66], [-4.75, -0.91, 25.73], [-3.17, -1.82, 27.29], [-4.75, -0.91, 28.86], [-4.75, 0.91, 7.15], [-6.34, 1.83, 8.71], [-4.75, 0.91, 10.27], [-6.33, 1.83, 13.33], [-4.75, 0.91, 14.89], [-6.33, 1.83, 16.45], [-4.75, 0.91, 19.54], [-6.33, 1.83, 21.1], [-4.75, 0.91, 22.66], [-6.33, 1.83, 25.72], [-4.75, 0.91, 27.29], [-6.35, 1.82, 28.84], [-1.58, 0.91, 7.15], [-3.17, 1.83, 8.71], [-1.58, 0.91, 10.27], [-3.17, 1.83, 13.33], [-1.58, 0.91, 14.89], [-3.17, 1.83, 16.45], [-1.58, 0.91, 19.54], [-3.17, 1.83, 21.1], [-1.58, 0.91, 22.66], [-3.16, 1.83, 25.73], [-1.57, 0.92, 27.29], [-3.16, 1.83, 28.86], [-3.17, 3.66, 7.15], [-4.75, 4.57, 8.71], [-3.17, 3.66, 10.27], [-4.75, 4.57, 13.33], [-3.17, 3.66, 14.89], [-4.75, 4.57, 16.45], [-3.17, 3.66, 19.54], [-4.75, 4.57, 21.1], [-3.17, 3.66, 22.66], [-4.74, 4.57, 25.73], [-3.16, 3.66, 27.3], [-4.75, 4.58, 28.86], [-6.33, 3.66, 7.15], [-6.34, -3.66, 8.71], [-6.33, 3.66, 10.27], [-6.33, -3.66, 13.33], [-6.33, 3.66, 14.89], [-6.33, -3.66, 16.45], [-6.33, 3.66, 19.54], [-6.33, -3.66, 21.1], [-6.33, 3.66, 22.66], [-6.33, -3.65, 25.72], [-6.32, 3.66, 27.29], [-6.32, -3.65, 28.84], [-6.33, -1.83, 7.15], [-1.58, 4.57, 8.71], [-6.33, -1.83, 10.27], [-1.58, 4.57, 13.33], [-6.33, -1.83, 14.89], [-1.58, 4.57, 16.45], [-6.33, -1.83, 19.54], [-1.58, 4.57, 21.1], [-6.33, -1.83, 22.66], [-1.58, 4.57, 25.72], [-6.33, -1.82, 27.29], [-1.58, 4.58, 28.86], [-1.58, 6.4, 7.15], [-1.58, -0.92, 8.71], [-1.58, 6.4, 10.27], [-1.58, -0.91, 13.33], [-1.58, 6.4, 14.89], [-1.58, -0.91, 16.45], [-1.58, 6.4, 19.54], [-1.58, -0.91, 21.1], [-1.58, 6.4, 22.66], [-1.58, -0.91, 25.72], [-1.59, 6.4, 27.28], [-1.58, -0.91, 28.85], [-3.46, 0.9, 56.91], [-2.72, 3.04, 55.35], [-1.91, -1.04, 55.53], [-4.29, -1.5, 53.44], [-1.12, 1.26, 53.65], [-3.52, 0.73, 51.62], [-6.66, -1.96, 51.73], [-2.72, 3.04, 49.81], [-1.93, -1.07, 49.81], [-4.3, -1.53, 47.96], [-1.13, 1.21, 47.96], [-3.51, 0.76, 46.1], [-6.68, -1.99, 46.1], [-2.72, 3.04, 44.25], [-1.93, -1.07, 44.25], [-4.3, -1.53, 42.39], [-1.13, 1.21, 42.39], [-3.51, 0.76, 40.54], [-6.68, -1.99, 40.54], [-2.72, 3.04, 38.68], [-1.93, -1.07, 38.68], [-4.3, -1.53, 36.82], [-1.12, 1.24, 36.88], [-3.54, 0.7, 34.91], [-6.67, -2.0, 35.09], [-2.66, 3.13, 33.11], [-1.96, -1.15, 33.23], [-1.24, 1.07, 31.77], [-7.42, 2.27, 56.91], [-5.1, -3.82, 55.35], [-5.87, 0.33, 55.53], [-1.92, 5.36, 53.44], [-5.08, 2.63, 53.65], [-7.48, 2.1, 51.62], [-4.29, 4.9, 51.73], [-5.09, -3.82, 49.81], [-5.89, 0.3, 49.81], [-1.93, 5.33, 47.96], [-5.09, 2.59, 47.96], [-7.47, 2.13, 46.1], [-4.3, 4.87, 46.1], [-5.09, -3.82, 44.25], [-5.89, 0.3, 44.25], [-1.93, 5.33, 42.39], [-5.09, 2.59, 42.39], [-7.47, 2.13, 40.54], [-4.3, 4.87, 40.54], [-5.09, -3.82, 38.68], [-5.89, 0.3, 38.68], [-1.94, 5.32, 36.79], [-5.1, 2.59, 36.91], [-7.49, 2.06, 34.87], [-4.32, 4.84, 35.11], [-5.11, -3.75, 33.01], [-5.89, 0.27, 33.16], [-5.08, 2.52, 31.77]], "largest_force_eV_per_A": 0.039}, "notes_on_the_results": {"warnings": ["PbSe's bare levels, and so the dipole, are those of its partly filled plane, and may be far from a real surface's. So may the line-up, where the crystals hardly bond.", "Spin–orbit coupling may close or invert PbSe's gap, so its edges may be out by a few tenths of an eV.", "The comparison with measurements had no search of the whole zone, and took every spin–orbit shift from r²SCAN, so it doesn't test how the edges of PbSe are found here."]}, "run_times": ["structure search with the learned potential PET-MAD and D3 (140 atoms): 151 s on 16 vCPUs (AMD EPYC).", "r²SCAN+rVV10 potentials and edges of a bulk crystal in our DFT code, 2 runs (2 to 6 atoms): 4 to 7 s each on 16 vCPUs (AMD EPYC).", "HSE06 band edges of a bulk crystal in our DFT code, 2 runs (2 to 6 atoms): 6 to 10 s each on 16 vCPUs (AMD EPYC).", "r²SCAN+rVV10 relaxation of a slab in our DFT code, 3 runs (56 to 140 atoms): 25 to 252 s each on 16 vCPUs (AMD EPYC, Intel Xeon).", "r²SCAN+rVV10 single point of a slab in our DFT code, 3 runs (56 to 140 atoms): 57 to 298 s each on 16 vCPUs (AMD EPYC).", "HSE06 band edges of WS₂, at listed points and over the zone, in our DFT code (6 atoms): 9 s on 16 vCPUs (AMD EPYC).", "HSE06 band edges of PbSe, at listed points and over the zone, in our DFT code (2 atoms): 9 s on 16 vCPUs (Intel Xeon).", "HSE06 band edges of PbSe over the zone, without and with spin–orbit coupling, each started from r²SCAN, in our DFT code (2 atoms): 41 s on 16 vCPUs (Intel Xeon)."]}